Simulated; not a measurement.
{"series": "ZrSi (CrB type) with any excess held in solution", "what_changes": "the composition", "about": "These values are gathered from the members' own records, and the series may have further members that aren't given here. A pair of members is compared in the methods that have both. The methods disagree on it if two put it in opposite orders, each by more than any stated margin, and it's otherwise too close to tell if one is within that margin. Signs are counted likewise. A percentage is null where the mean size is within the margin. Agreement between methods doesn't show that they're right.", "quantities": [{"quantity": "the activation energy for carrying Si through the bulk, in the direction where it's least, in eV", "methods_and_checks": ["Plane-wave DFT, on the structures of each member's meta-GGA, which began from a learned potential's search. PBEsol and RPBE are single points. An activation energy is the slope of the net transport's Arrhenius plot at 300 °C, with dilute defects in equilibrium, and includes their formation. In a compound a tracer's can be lower. This method missed its lab check. The main method differed from the measured values of 12 energies of vacancies' formation and migration by 12% on average; 5 elements' activation energies of self-diffusion by 3% on average; 5 elements' diffusion coefficients at high temperatures by a factor of 6.9 on average (all too low); 7 tracers' activation energies in compounds by 27% on average (5 too high); and 4 tracers' diffusion coefficients in compounds by a factor of 110 on average (all too low). Those are in Al, Co, Cu, Mo, MoSi2, Ni2Si, Ni3Al, NiAl, TiAl and W, and we found no firm value for Ru, Rh or Ir. Only the compounds' tracers were outside our limits. Compounds were taken as exactly stoichiometric, though a slight excess of one element can move their energies by more than these misses."], "members": [{"member": "0.2 at.% more Zr", "note": "For the Si vacancy: The potential's search left paths untried or unsettled that might be lower along b. For the Zr antisite with a vacancy: The potential's search left paths untried or unsettled that might be lower along b.", "r²SCAN": 1.15, "PBEsol": 1.21, "RPBE": 1.01}, {"member": "stoichiometric", "note": "For the Si vacancy: The potential's search left paths untried or unsettled that might be lower along b.", "r²SCAN": 3.07, "PBEsol": 3.16, "RPBE": 2.81}, {"member": "0.2 at.% more Si", "note": "For the Si antisite with a vacancy: The potential's search left paths untried or unsettled that might be lower.", "r²SCAN": 3.15, "PBEsol": 3.49, "RPBE": 3.08}], "agreement": {"margin": 0.05, "all methods": {"on_each_member's_sign": {"agree": 3, "disagree": 0}, "on_each_pair's_order": {"agree": 3, "disagree": 0}}, "PBEsol against r²SCAN": {"on_each_member's_sign": {"agree": 3, "disagree": 0}, "on_each_pair's_order": {"agree": 3, "disagree": 0}, "mean_difference": 0.163, "mean_absolute_difference_as_percent_of_the_mean_size": 6.6, "mean_absolute_difference_in_changes_between_members_as_percent_of_their_mean_size": 14.0}, "RPBE against r²SCAN": {"on_each_member's_sign": {"agree": 3, "disagree": 0}, "on_each_pair's_order": {"agree": 3, "disagree": 0}, "mean_difference": -0.157, "mean_absolute_difference_as_percent_of_the_mean_size": 6.4, "mean_absolute_difference_in_changes_between_members_as_percent_of_their_mean_size": 9.5}}}, {"quantity": "the activation energy for carrying Zr through the bulk, in the direction where it's least, in eV", "methods_and_checks": ["Plane-wave DFT, on the structures of each member's meta-GGA, which began from a learned potential's search. PBEsol and RPBE are single points. An activation energy is the slope of the net transport's Arrhenius plot at 300 °C, with dilute defects in equilibrium, and includes their formation. In a compound a tracer's can be lower. This method missed its lab check. The main method differed from the measured values of 12 energies of vacancies' formation and migration by 12% on average; 5 elements' activation energies of self-diffusion by 3% on average; 5 elements' diffusion coefficients at high temperatures by a factor of 6.9 on average (all too low); 7 tracers' activation energies in compounds by 27% on average (5 too high); and 4 tracers' diffusion coefficients in compounds by a factor of 110 on average (all too low). Those are in Al, Co, Cu, Mo, MoSi2, Ni2Si, Ni3Al, NiAl, TiAl and W, and we found no firm value for Ru, Rh or Ir. Only the compounds' tracers were outside our limits. Compounds were taken as exactly stoichiometric, though a slight excess of one element can move their energies by more than these misses."], "members": [{"member": "0.2 at.% more Zr", "note": "For the Si vacancy: The potential's search left paths untried or unsettled that might be lower along b. For the Zr antisite with a vacancy: The potential's search left paths untried or unsettled that might be lower along b.", "r²SCAN": 2.56, "PBEsol": 2.53, "RPBE": 2.38}, {"member": "stoichiometric", "note": "For the Si vacancy: The potential's search left paths untried or unsettled that might be lower along b.", "r²SCAN": 5.62, "PBEsol": 5.81, "RPBE": 5.27}, {"member": "0.2 at.% more Si", "note": "For the Si antisite with a vacancy: The potential's search left paths untried or unsettled that might be lower.", "r²SCAN": 3.15, "PBEsol": 3.49, "RPBE": 3.08}], "agreement": {"margin": 0.05, "all methods": {"on_each_member's_sign": {"agree": 3, "disagree": 0}, "on_each_pair's_order": {"agree": 3, "disagree": 0}}, "PBEsol against r²SCAN": {"on_each_member's_sign": {"agree": 3, "disagree": 0}, "on_each_pair's_order": {"agree": 3, "disagree": 0}, "mean_difference": 0.167, "mean_absolute_difference_as_percent_of_the_mean_size": 4.9, "mean_absolute_difference_in_changes_between_members_as_percent_of_their_mean_size": 12.1}, "RPBE against r²SCAN": {"on_each_member's_sign": {"agree": 3, "disagree": 0}, "on_each_pair's_order": {"agree": 3, "disagree": 0}, "mean_difference": -0.2, "mean_absolute_difference_as_percent_of_the_mean_size": 5.3, "mean_absolute_difference_in_changes_between_members_as_percent_of_their_mean_size": 9.2}}}, {"quantity": "the activation energy for carrying whole formula units through the bulk, in the direction where it's least, in eV", "methods_and_checks": ["Plane-wave DFT, on the structures of each member's meta-GGA, which began from a learned potential's search. PBEsol and RPBE are single points. An activation energy is the slope of the net transport's Arrhenius plot at 300 °C, with dilute defects in equilibrium, and includes their formation. In a compound a tracer's can be lower. This method missed its lab check. The main method differed from the measured values of 12 energies of vacancies' formation and migration by 12% on average; 5 elements' activation energies of self-diffusion by 3% on average; 5 elements' diffusion coefficients at high temperatures by a factor of 6.9 on average (all too low); 7 tracers' activation energies in compounds by 27% on average (5 too high); and 4 tracers' diffusion coefficients in compounds by a factor of 110 on average (all too low). Those are in Al, Co, Cu, Mo, MoSi2, Ni2Si, Ni3Al, NiAl, TiAl and W, and we found no firm value for Ru, Rh or Ir. Only the compounds' tracers were outside our limits. Compounds were taken as exactly stoichiometric, though a slight excess of one element can move their energies by more than these misses."], "members": [{"member": "0.2 at.% more Zr", "note": "For the Si vacancy: The potential's search left paths untried or unsettled that might be lower along b. For the Zr antisite with a vacancy: The potential's search left paths untried or unsettled that might be lower along b.", "r²SCAN": 2.56, "PBEsol": 2.53, "RPBE": 2.38}, {"member": "stoichiometric", "note": "For the Si vacancy: The potential's search left paths untried or unsettled that might be lower along b.", "r²SCAN": 5.62, "PBEsol": 5.81, "RPBE": 5.27}, {"member": "0.2 at.% more Si", "note": "For the Si antisite with a vacancy: The potential's search left paths untried or unsettled that might be lower.", "r²SCAN": 3.97, "PBEsol": 4.42, "RPBE": 3.84}], "agreement": {"margin": 0.05, "all methods": {"on_each_member's_sign": {"agree": 3, "disagree": 0}, "on_each_pair's_order": {"agree": 3, "disagree": 0}}, "PBEsol against r²SCAN": {"on_each_member's_sign": {"agree": 3, "disagree": 0}, "on_each_pair's_order": {"agree": 3, "disagree": 0}, "mean_difference": 0.203, "mean_absolute_difference_as_percent_of_the_mean_size": 5.5, "mean_absolute_difference_in_changes_between_members_as_percent_of_their_mean_size": 15.7}, "RPBE against r²SCAN": {"on_each_member's_sign": {"agree": 3, "disagree": 0}, "on_each_pair's_order": {"agree": 3, "disagree": 0}, "mean_difference": -0.22, "mean_absolute_difference_as_percent_of_the_mean_size": 5.4, "mean_absolute_difference_in_changes_between_members_as_percent_of_their_mean_size": 7.2}}}]}